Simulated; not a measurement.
{"series": "Single impacts of Ar at 15 eV on bare faces of the class: layered, along the normal, aimed at a point 0.1 Å from the middle of the widest gap between the top atoms", "what_changes": "the material or face, and with it the cell", "about": "These values are gathered from the members' own records, and the series may have further members that aren't given here. A pair of members is compared in the methods that have both. The methods disagree on it if two put it in opposite orders, each by more than any stated margin, and it's otherwise too close to tell if one is within that margin. Signs are counted likewise. A percentage is null where the mean size is within the margin. Agreement between methods doesn't show that they're right.", "quantities": [{"quantity": "the share of its energy that the projectile takes away, in %", "methods_and_checks": [{"for": ["a free monolayer of h-BN", "a monolayer of MoS₂", "a monolayer of WS₂"], "about": "Each value is from one trajectory of a neutral atom into a slab at rest, by Born–Oppenheimer dynamics in VASP in the functional that is named. It hasn't been checked against measurements. The periodic cells are small, which can change what leaves and the damage. Such cells were tested against much larger ones with Ar, on a learned potential. Where either cell lost an atom off its top, both lost as many in about 70%. The counts of broken bonds differed by 28% of their mean. Bonds are judged by distance."}, {"for": ["a free sheet of graphene"], "about": "Each value is from one trajectory of a neutral atom into a slab at rest, by Born–Oppenheimer dynamics in VASP in the functional that is named. In r²SCAN this method passed our check against measured scattering and trapping of noble gases on graphite, which doesn't test damage or sputtering. The periodic cells are small, which can change what leaves and the damage. Such cells were tested against much larger ones with Ar, on a learned potential. Where either cell lost an atom off its top, both lost as many in about 70%. The counts of broken bonds differed by 28% of their mean. Bonds are judged by distance."}], "members": [{"member": "a free monolayer of h-BN", "note": "In r²SCAN: The Ar is reflected, and keeps 1.24 eV (8.3% of its energy). Nothing else leaves within 152 fs. No bond is left broken or new.", "r²SCAN": 8.3}, {"member": "a free sheet of graphene", "note": "In r²SCAN: The Ar is reflected, and keeps 1.44 eV (9.6% of its energy). Nothing else leaves within 142 fs. No bond is left broken or new.", "r²SCAN": 9.6}, {"member": "a monolayer of MoS₂", "note": "In r²SCAN: The Ar is reflected, and keeps 5.66 eV (37.7% of its energy). Nothing else leaves within 182 fs. No bond is left broken or new.", "r²SCAN": 37.7}, {"member": "a monolayer of WS₂", "note": "In r²SCAN: The Ar is reflected, and keeps 8.21 eV (54.7% of its energy). Nothing else leaves within 177 fs. No bond is left broken or new.", "r²SCAN": 54.7}]}, {"quantity": "the projectile's greatest depth beneath the host's highest atom, in Å", "methods_and_checks": [{"for": ["a free monolayer of h-BN", "a monolayer of MoS₂", "a monolayer of WS₂"], "about": "Each value is from one trajectory of a neutral atom into a slab at rest, by Born–Oppenheimer dynamics in VASP in the functional that is named. It hasn't been checked against measurements."}, {"for": ["a free sheet of graphene"], "about": "Each value is from one trajectory of a neutral atom into a slab at rest, by Born–Oppenheimer dynamics in VASP in the functional that is named. In r²SCAN this method passed our check against measured scattering and trapping of noble gases on graphite, which doesn't test damage or sputtering."}], "members": [{"member": "a free monolayer of h-BN", "r²SCAN": -1.1}, {"member": "a free sheet of graphene", "r²SCAN": -1.19}, {"member": "a monolayer of MoS₂", "r²SCAN": -0.39}, {"member": "a monolayer of WS₂", "r²SCAN": -0.43}]}, {"quantity": "the greatest kinetic energy of any of the slab's atoms, in eV", "methods_and_checks": [{"for": ["a free monolayer of h-BN", "a monolayer of MoS₂", "a monolayer of WS₂"], "about": "Each value is from one trajectory of a neutral atom into a slab at rest, by Born–Oppenheimer dynamics in VASP in the functional that is named. It hasn't been checked against measurements."}, {"for": ["a free sheet of graphene"], "about": "Each value is from one trajectory of a neutral atom into a slab at rest, by Born–Oppenheimer dynamics in VASP in the functional that is named. In r²SCAN this method passed our check against measured scattering and trapping of noble gases on graphite, which doesn't test damage or sputtering."}], "members": [{"member": "a free monolayer of h-BN", "r²SCAN": 1.95}, {"member": "a free sheet of graphene", "r²SCAN": 1.33}, {"member": "a monolayer of MoS₂", "r²SCAN": 1.33}, {"member": "a monolayer of WS₂", "r²SCAN": 1.13}]}, {"quantity": "the potential energy at the step with the greatest force on the projectile, in eV", "methods_and_checks": ["Single points in VASP on structures from one r²SCAN trajectory for each member, counted from the slab at rest and the projectile far away. All the methods share those structures, and what an impact leaves is partly chance, so their agreement doesn't make a jump between members a trend. No such energy has been checked against a measurement."], "members": [{"member": "a free monolayer of h-BN", "r²SCAN": 8.9, "r²SCAN+rVV10": 8.75, "PBEsol": 8.18, "RPBE": 9.22}, {"member": "a free sheet of graphene", "r²SCAN": 9.72, "r²SCAN+rVV10": 9.57, "PBEsol": 8.96, "RPBE": 10.0}, {"member": "a monolayer of MoS₂", "r²SCAN": 8.49, "r²SCAN+rVV10": 8.3, "PBEsol": 7.56, "RPBE": 8.9}, {"member": "a monolayer of WS₂", "r²SCAN": 8.64, "r²SCAN+rVV10": 8.45, "PBEsol": 7.72, "RPBE": 9.09, "HSE06": 8.49}], "agreement": {"margin": 0.2, "all methods": {"on_each_member's_sign": {"agree": 4, "disagree": 0}, "on_each_pair's_order": {"agree": 4, "disagree": 0, "too_close_to_tell": 2}}, "r²SCAN+rVV10 against r²SCAN": {"on_each_member's_sign": {"agree": 4, "disagree": 0}, "on_each_pair's_order": {"agree": 5, "disagree": 0, "too_close_to_tell": 1}, "mean_difference": -0.17, "mean_absolute_difference_as_percent_of_the_mean_size": 1.9, "mean_absolute_difference_in_changes_between_members_as_percent_of_their_mean_size": 4.1}, "PBEsol against r²SCAN": {"on_each_member's_sign": {"agree": 4, "disagree": 0}, "on_each_pair's_order": {"agree": 5, "disagree": 0, "too_close_to_tell": 1}, "mean_difference": -0.833, "mean_absolute_difference_as_percent_of_the_mean_size": 9.3, "mean_absolute_difference_in_changes_between_members_as_percent_of_their_mean_size": 20.0}, "RPBE against r²SCAN": {"on_each_member's_sign": {"agree": 4, "disagree": 0}, "on_each_pair's_order": {"agree": 4, "disagree": 0, "too_close_to_tell": 2}, "mean_difference": 0.365, "mean_absolute_difference_as_percent_of_the_mean_size": 4.1, "mean_absolute_difference_in_changes_between_members_as_percent_of_their_mean_size": 15.2}}}]}